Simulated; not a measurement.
{"formula": "Cs4CuP2Cl12", "space_group": "C2/m", "property": "magnetic ground state among collinear orders", "method": {"name": "r²SCAN+rVV10", "program": "dft", "known_error": "On insulators without a U in our tests, it told rightly whether a magnet has a net moment or is an antiferromagnet in 124 of 135, missed measured ordered moments by 0.4 μB on average, and gave an order to 9 of 22 that really have none. Its competing phases and elements may have used any of our builds. Put on one zero, their energies agreed within 0.13 meV per atom in nine of ten, but about one magnetic run in fifty ended in another state."}, "notes": ["The moments are spins alone, and a site's is that within a sphere whose radius is about 0.4 of its atom's shortest bond.", "A label such as Cl3 counts that element's sites, in the structure's order.", "Without a U, the gap in r²SCAN+rVV10 of a compound with moments on an open d shell can be several times too narrow."], "caution": "Some of these results are doubtful; see the notes after them.", "values": {"magnetic_order": "antiferromagnetic", "kind_of_order_is_decided_in_this_method": true, "net_moment_μB_per_formula_unit": 0.0, "site_moments_μB": {"Cu": [0.52, -0.52], "Cl3": [0.07, -0.07]}, "list_of_orders": [{"order": "the ground state's order (spins opposed in all of the Cu–Cu pairs at 7.17 Å, half at 7.27 Å and half at 12.44 Å)", "energy_meV_per_magnetic_atom": -11.0}, {"order": "spins opposed in none of the Cu–Cu pairs at 7.17 Å, none at 7.27 Å and all at 12.44 Å", "energy_meV_per_magnetic_atom": -0.3}, {"order": "parallel spins", "energy_meV_per_magnetic_atom": 0}, {"order": "spins opposed in none of the Cu–Cu pairs at 7.17 Å, all at 7.27 Å and none at 12.44 Å", "energy_meV_per_magnetic_atom": 0.2}]}, "structure": {"cell": {"a": 12.654, "b": 7.167, "c": 12.687, "beta": 111.59}, "sites": [["Cs", "4i", 0.1279, 0, 0.3642], ["Cs", "4i", 0.3791, 0, 0.1175], ["Cu", "2a", 0, 0, 0], ["P", "4i", 0.235, 0, 0.7319], ["Cl", "4i", 0.1342, 0, 0.8552], ["Cl", "4i", 0.3606, 0, 0.6217], ["Cl", "8j", 0.115, 0.2255, 0.1121], ["Cl", "8j", 0.1339, 0.2216, 0.6321]], "relaxed_in": "r²SCAN+rVV10", "starting_structure": "a guess, made by putting other elements into another crystal's structure, and relaxing or resizing it with learned potentials"}, "ground_state": {"method": "r²SCAN+rVV10", "program": "dft", "energy_above_hull_meV_per_atom": 0}, "notes_on_the_results": {"notes": ["By their coarse meshes of k-points, the list's energies can be several meV off.", "Spins are opposed in all of the Cu–Cu pairs at 7.17 Å and in half at 7.27 Å. The spins form alternating (1 1 −1) layers, 5.9 Å apart. With its spins parallel, the net moment is 1.00 μB per formula unit, which counts the spin outside the spheres too.", "This is the lowest state found from six collinear starts. The list's distances and energies, per Cu, are from rougher runs with fewer k-points, on the structure relaxed from parallel spins. With the full k-points, and relaxed only where that promised a gain, this state lies 11.0 meV per Cu below parallel spins. Relaxing this order promised next to no gain, so its structure is the one to which the parallel start relaxed. The list leaves out further states, from +0.4 up."]}}